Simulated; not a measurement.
{"series": "Wet etching by H₂O₂ with F⁻, as an oxidant, with 3 further water molecules: Si–Si bonds of a centre with OH in cages cut from silicon", "what_changes": "the site", "about": "These values are gathered from the members' own records, and the series may have further members that aren't given here. A pair of members is compared in the methods that have both. The methods disagree on it if two put it in opposite orders, each by more than any stated margin, and it's otherwise too close to tell if one is within that margin. Signs are counted likewise. A percentage is null where the mean size is within the margin. Agreement between methods doesn't show that they're right.", "quantities": [{"quantity": "the free-energy barrier at 25 °C, in kJ/mol, as the largest rise from the separate reactants, their complex or an intermediate", "methods_and_checks": ["Each cluster is a free molecule, whose name gives the bond that breaks after a dash, or as atoms 1 and 2 of its SMILES, and one step's rate isn't a film's etch rate. The functionals' values are def2-TZVPD single points by PySCF 2.15.1, in SMD water unless another continuum is named, on B3LYP-D4's structures, which a learned potential proposed, and with B3LYP-D4's vibrations. Any CCSD(T) is Psi4 1.11's DLPNO, with MP2's correction to the basis limit and ωB97M-V's solvation. The separate reactants are the cluster alone, and the etchant with its waters, each at 1 mol/L but for water, which is pure. Every method's barrier is along the path whose top is the lowest found by ωB97M-V, though it may start from a minimum beside that path, and every method's highest free energy is on that same path, which needn't be the lowest by the other methods. These calculations missed their check against measurements. ωB97M-V's barriers are 13 kJ/mol (17%) off on average for molecules in water, and order 49 of 53 clearly different pairs rightly, but its differences are about as far off as the measured ones are large. Against films' etch rates it's 27 kJ/mol (30%) off for Si, Ge and their compounds, and 44 (54%) too low for metals' oxides. It orders only 24 of 35 clear pairs of films rightly, and wrongly makes nitride faster than silica in dilute HF, and Ge slower than Si in H₂O₂.", "In our oxidations by peroxides, ωB97M-V is on average 14 kJ/mol (about 12% of the barrier) above CCSD(T) at 100 highest saddles whose O–O is over 1.7 Å, by up to 49, but on average level with it at 292 shorter ones. So a barrier with a long O–O is probably too high, and its choice between two mechanisms with unlike O–O lengths is unreliable.", "The products' complex is the lowest oxidised form that was found, which may lie further steps beyond the last saddle.", "The etchant's parts start together, and the cost of bringing them together from a dilute bath is left out."], "members": [{"member": "Si(OH)–Si at a corner of a ten-atom cage cut from silicon and capped with H, as on a (111) face", "note": "Oxidation in several steps. Its zero leaves out the coming together of F⁻ and H₂O₂ from a dilute bath, whose free energy is −6 kJ/mol by ωB97M-V at 1 mol/L, from three waters round each.", "ωB97M-V": 91.1, "PBE0-D3(BJ)": 77.9, "r²SCAN-D4": 63.1, "LC-ωPBE-D3(BJ)": 117.5, "ωB97M-V in C-PCM": 77.1}, {"member": "Si(OH)₂–Si on an edge of a ten-atom cage cut from silicon and capped with H, as on a (100) face", "note": "Oxidation in several steps. Its zero leaves out the coming together of F⁻ and H₂O₂ from a dilute bath, whose free energy is −6 kJ/mol by ωB97M-V at 1 mol/L, from three waters round each.", "ωB97M-V": 75.3, "PBE0-D3(BJ)": 69.5, "r²SCAN-D4": 44.6, "ωB97M-V in C-PCM": 67.5}]}, {"quantity": "the path's highest free energy above the separate reactants at 25 °C, in kJ/mol", "methods_and_checks": ["Each cluster is a free molecule, whose name gives the bond that breaks after a dash, or as atoms 1 and 2 of its SMILES, and one step's rate isn't a film's etch rate. The functionals' values are def2-TZVPD single points by PySCF 2.15.1, in SMD water unless another continuum is named, on B3LYP-D4's structures, which a learned potential proposed, and with B3LYP-D4's vibrations. Any CCSD(T) is Psi4 1.11's DLPNO, with MP2's correction to the basis limit and ωB97M-V's solvation. The separate reactants are the cluster alone, and the etchant with its waters, each at 1 mol/L but for water, which is pure. Every method's barrier is along the path whose top is the lowest found by ωB97M-V, though it may start from a minimum beside that path, and every method's highest free energy is on that same path, which needn't be the lowest by the other methods. These calculations missed their check against measurements. ωB97M-V's barriers are 13 kJ/mol (17%) off on average for molecules in water, and order 49 of 53 clearly different pairs rightly, but its differences are about as far off as the measured ones are large. Against films' etch rates it's 27 kJ/mol (30%) off for Si, Ge and their compounds, and 44 (54%) too low for metals' oxides. It orders only 24 of 35 clear pairs of films rightly, and wrongly makes nitride faster than silica in dilute HF, and Ge slower than Si in H₂O₂.", "In our oxidations by peroxides, ωB97M-V is on average 14 kJ/mol (about 12% of the barrier) above CCSD(T) at 100 highest saddles whose O–O is over 1.7 Å, by up to 49, but on average level with it at 292 shorter ones. So a barrier with a long O–O is probably too high, and its choice between two mechanisms with unlike O–O lengths is unreliable.", "The products' complex is the lowest oxidised form that was found, which may lie further steps beyond the last saddle.", "The etchant's parts start together, and the cost of bringing them together from a dilute bath is left out."], "members": [{"member": "Si(OH)–Si at a corner of a ten-atom cage cut from silicon and capped with H, as on a (111) face", "ωB97M-V": 91.1, "PBE0-D3(BJ)": 77.9, "r²SCAN-D4": 63.1, "LC-ωPBE-D3(BJ)": 117.5, "ωB97M-V in C-PCM": 77.1}, {"member": "Si(OH)₂–Si on an edge of a ten-atom cage cut from silicon and capped with H, as on a (100) face", "ωB97M-V": 75.3, "PBE0-D3(BJ)": 69.5, "r²SCAN-D4": 44.6, "ωB97M-V in C-PCM": 67.5}]}]}